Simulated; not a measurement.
{"formula": "TiTaIn2", "space_group": "P4/mmm", "property": "plasma frequency and Fermi velocity", "method": {"name": "r²SCAN", "program": "The DFT code and BoltzTraP2 26.3.1", "known_error": "In our tests on 28 metals, its plasma frequencies missed the measured ones by 13% in the median and were mostly too high, most of all in the magnets Fe and FeSn, at 1.7 and 2.6 times the measured."}, "notes": ["BoltzTraP2 interpolated the bands from 324 irreducible k-points. The sums over the Fermi surface are at 300 K, without spin–orbit coupling. The plasma frequency is Drude's, unscreened. All electrons are taken to have one mean free path λ, which isn't calculated. Correlations that make electrons heavier are left out.", "These are the figures of the magnetic order that is given, and can change much with that order."], "caution": "The crystal's structure or ground state is in some doubt; see the notes after the results.", "values": {"plasma_frequency_eV": 3.43, "rms_fermi_velocity_1e5_m_per_s": 4.21, "resistivity_times_mean_free_path_1e-16_ohm_m2": 19.8, "lowest_plasma_frequency_eV": 2.53, "highest_plasma_frequency_eV": 3.8, "resistivity_times_mean_free_path_along_best_axis_1e-16_ohm_m2": 16.8, "resistivity_times_mean_free_path_along_worst_axis_1e-16_ohm_m2": 30.6}, "structure": {"cell": {"a": 2.949, "c": 8.836}, "sites": [["Ti", "1a", 0, 0, 0], ["Ta", "1b", 0, 0, 0.5], ["In", "2h", 0.5, 0.5, 0.2476]], "relaxed_in": "r²SCAN", "starting_structure": "a guess, made by putting other elements into a known structure and scaling its cell"}, "ground_state": {"method": "r²SCAN", "program": "dft", "energy_above_hull_meV_per_atom": 126, "magnetic_order": "antiferromagnetic"}, "notes_on_the_results": {"notes": ["The plasma frequency is 3.80 eV in the ab plane and 2.53 along c, with a root mean square of 3.43. On their own k-mesh, these sums have 0.49 states per eV and atom at the Fermi level.", "The resistivity times λ is 16.8 × 10⁻¹⁶ Ω m² in the ab plane and 30.6 along c, with a harmonic mean of 19.8.", "The remaining notes are on the crystal's structure and ground state.", "Only some starts reach its moments, and DFT often gives such a metal moments that the real one lacks, so this one's may not be real."]}, "run_times": {"this_property": ["r²SCAN single point with band energies, 5 runs (8 atoms, 1,440 k-points, spin-polarised): from 12 s (bands at 60 k-points) to 31 s (bands at 320 k-points) on 16 vCPUs, summing to 1.8 min.", "BoltzTraP2, band interpolation and Boltzmann transport, 3 runs (8 atoms, 10 bands): from 7 s (135 irreducible k-points) to 8 s (60 irreducible k-points) on 4 vCPUs (AMD EPYC), summing to 22 s.", "Together these used 30 vCPU-minutes."]}}